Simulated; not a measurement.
{"formula": "BaTa3Se6", "space_group": "P6_3/mcm", "property": "Bader charges", "method": {"name": "r²SCAN+rVV10, with Bader's analysis of the density", "program": "our DFT code", "known_error": "In our tests on over 100 crystals, our DFT code's and VASP's mean charges of an element differed by 0.01 e in the median, and by about 0.3 e at most, in perchlorates, where our DFT code's match a calculation with all the electrons."}, "notes": ["A Bader charge is not an oxidation state: in a salt it's usually smaller, and in an alloy it also counts how the atoms share the space.", "Our own script averages the atoms' charges, and gives any maximum of the density on a bond between two like atoms of a non-metal or metalloid to those atoms.", "Electrons between the atoms, as in an electride, count as an atom's unless the density has a maximum there.", "The values leave out spin–orbit coupling."], "structure": {"cell": {"a": 6.023, "c": 16.471}, "sites": [["Ba", "2b", 0, 0, 0], ["Ta", "2a", 0, 0, 0.25], ["Ta", "4c", "1/3", "2/3", 0.25], ["Se", "12k", 0.3381, 0, 0.1499]], "relaxed_in": "r²SCAN+rVV10", "starting_structure": "a guess, made by putting other elements into another crystal's structure, and relaxing or resizing it with learned potentials"}, "values": {"mean_charges_e": {"Ba": 1.49, "Ta": 1.52, "Se": -1.01}, "mean_basin_volumes_Å3": {"Ba": 31.0, "Ta": 14.4, "Se": 29.8}}, "ground_state": {"method": "r²SCAN+rVV10", "program": "our DFT code", "energy_above_hull_meV_per_atom": 0, "magnetic_order": "none"}, "notes_on_the_results": {"notes": ["The basins leave out 2% of the cell, where the density is under 0.001 electrons per bohr³."]}, "run_times": {"this_property": ["Our DFT code, r²SCAN+rVV10 single point with Bader charges (20 atoms, 192 k-points): 29 s on 16 vCPUs (Intel Xeon)."]}}